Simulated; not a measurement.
{"series": "The (100) films of RuAl (CsCl type) with both faces ending in Al, with N on the upper face", "what_changes": "the thickness", "about": "These values are gathered from the members' own records, and the series may have further members that aren't given here. A pair of members is compared in the methods that have both. The methods disagree on it if two put it in opposite orders, each by more than any stated margin, and it's otherwise too close to tell if one is within that margin. Signs are counted likewise. A percentage is null where the mean size is within the margin. Agreement between methods doesn't show that they're right.", "quantities": [{"quantity": "the ballistic conductance per area along [010], in 1/(fΩ m²)", "methods_and_checks": ["Plane-wave DFT in VASP, for perfect, free-standing cuts through the crystal, relaxed in r²SCAN, and scaled to each other method's lattice. The cover has one atom in every 2 repeats of the bare film, or 5.6 per nm². It's perfectly ordered, so it changes the bands but scatters nothing. Its atoms lie 4.2 Å apart, in rows that are 4.2 Å apart and run at 45° to [010] and 0° to [011]. Sizes are nominal. The ballistic conductance counts the open channels at 300 K, and isn't a resistivity. It hasn't been checked against measurements."], "members": [{"member": "0.75 nm, of Al6Ru4N", "note": "In r²SCAN the cover is unstable to its molecules at this coverage.", "r²SCAN": 0.68, "PBEsol": 0.7, "RPBE": 0.673}, {"member": "1.04 nm, of Al8Ru6N", "r²SCAN": 0.575, "PBEsol": 0.601, "RPBE": 0.571}], "agreement": {"margin": 0.04, "all methods": {"on_each_member's_sign": {"agree": 2, "disagree": 0}, "on_each_pair's_order": {"agree": 1, "disagree": 0}}, "PBEsol against r²SCAN": {"on_each_member's_sign": {"agree": 2, "disagree": 0}, "on_each_pair's_order": {"agree": 1, "disagree": 0}, "mean_difference": 0.023, "mean_absolute_difference_as_percent_of_the_mean_size": 3.7, "mean_absolute_difference_in_changes_between_members_as_percent_of_their_mean_size": 5.7}, "RPBE against r²SCAN": {"on_each_member's_sign": {"agree": 2, "disagree": 0}, "on_each_pair's_order": {"agree": 1, "disagree": 0}, "mean_difference": -0.0055, "mean_absolute_difference_as_percent_of_the_mean_size": 0.9, "mean_absolute_difference_in_changes_between_members_as_percent_of_their_mean_size": 2.9}}}, {"quantity": "the ballistic conductance per area along [011], in 1/(fΩ m²)", "methods_and_checks": ["Plane-wave DFT in VASP, for perfect, free-standing cuts through the crystal, relaxed in r²SCAN, and scaled to each other method's lattice. The cover has one atom in every 2 repeats of the bare film, or 5.6 per nm². It's perfectly ordered, so it changes the bands but scatters nothing. Its atoms lie 4.2 Å apart, in rows that are 4.2 Å apart and run at 45° to [010] and 0° to [011]. Sizes are nominal. The ballistic conductance counts the open channels at 300 K, and isn't a resistivity. It hasn't been checked against measurements."], "members": [{"member": "0.75 nm, of Al6Ru4N", "note": "In r²SCAN the cover is unstable to its molecules at this coverage.", "r²SCAN": 0.724, "PBEsol": 0.74, "RPBE": 0.711}, {"member": "1.04 nm, of Al8Ru6N", "r²SCAN": 0.557, "PBEsol": 0.574, "RPBE": 0.548}], "agreement": {"margin": 0.04, "all methods": {"on_each_member's_sign": {"agree": 2, "disagree": 0}, "on_each_pair's_order": {"agree": 1, "disagree": 0}}, "PBEsol against r²SCAN": {"on_each_member's_sign": {"agree": 2, "disagree": 0}, "on_each_pair's_order": {"agree": 1, "disagree": 0}, "mean_difference": 0.0165, "mean_absolute_difference_as_percent_of_the_mean_size": 2.6, "mean_absolute_difference_in_changes_between_members_as_percent_of_their_mean_size": 0.6}, "RPBE against r²SCAN": {"on_each_member's_sign": {"agree": 2, "disagree": 0}, "on_each_pair's_order": {"agree": 1, "disagree": 0}, "mean_difference": -0.011, "mean_absolute_difference_as_percent_of_the_mean_size": 1.7, "mean_absolute_difference_in_changes_between_members_as_percent_of_their_mean_size": 2.4}}}, {"quantity": "the adsorption energy over half a molecule, in eV", "methods_and_checks": ["Plane-wave DFT in VASP, for perfect, free-standing cuts through the crystal, relaxed in r²SCAN, and scaled to each other method's lattice. The cover has one atom in every 2 repeats of the bare film, or 5.6 per nm². It's perfectly ordered, so it changes the bands but scatters nothing. Its atoms lie 4.2 Å apart, in rows that are 4.2 Å apart and run at 45° to [010] and 0° to [011]. Sizes are nominal. The ballistic conductance counts the open channels at 300 K, and isn't a resistivity. It hasn't been checked against measurements."], "members": [{"member": "0.75 nm, of Al6Ru4N", "note": "In r²SCAN the cover is unstable to its molecules at this coverage.", "r²SCAN": 0.13, "PBEsol": -0.07, "RPBE": 0.5}, {"member": "1.04 nm, of Al8Ru6N", "r²SCAN": -0.06, "PBEsol": -0.05, "RPBE": 0.3}], "agreement": {"margin": 0.03, "all methods": {"on_each_member's_sign": {"agree": 0, "disagree": 2}, "on_each_pair's_order": {"agree": 0, "disagree": 0, "too_close_to_tell": 1}}, "PBEsol against r²SCAN": {"on_each_member's_sign": {"agree": 1, "disagree": 1}, "on_each_pair's_order": {"agree": 0, "disagree": 0, "too_close_to_tell": 1}, "mean_difference": -0.095, "mean_absolute_difference_as_percent_of_the_mean_size": 110.5, "mean_absolute_difference_in_changes_between_members_as_percent_of_their_mean_size": 110.5}, "RPBE against r²SCAN": {"on_each_member's_sign": {"agree": 1, "disagree": 1}, "on_each_pair's_order": {"agree": 1, "disagree": 0}, "mean_difference": 0.365, "mean_absolute_difference_as_percent_of_the_mean_size": 384.2, "mean_absolute_difference_in_changes_between_members_as_percent_of_their_mean_size": 5.3}}}]}